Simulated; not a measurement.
{"material": "Cmce KO(010) on Fm-3m MgO(100)", "family": "junctions of semiconductors and insulators", "design": {"substrate": "MgO", "film": "KO", "fit": 1}, "method": "One abrupt interface between two stoichiometric slabs in vacuum, at 0 K, with the film strained to the substrate. Each crystal was relaxed beforehand in r²SCAN+rVV10 in VASP. The learned potential PET-MAD ranked its faces and endings, and with D3 chose the arrangement, and but for a ferromagnet set the film's thinning and inner displacements and each slab's far face, which DFT holds as they are. r²SCAN+rVV10 in our DFT code (PAW, 480 eV, dipole correction) relaxed up to 6 Å on each side of the interface, and the same atoms of each slab alone, for up to three pairs of endings. The values are those of the pair with the highest work of separation less what its two cuts cost in the potential. Band edges are those of the unstrained bulk crystals in HSE06, plus any spin–orbit shift from r²SCAN in VASP, lined up by the atoms' potentials in each slab's middle, and followed to the interface along any field there.", "check_against_measurements": {"summary": "The valence offsets were compared with published measurements on 103 pairs, whatever face was measured, and the conduction offsets on 40, many of them derived from measured gaps. They were 0.91 and 0.93 eV off (root mean square). Half of the valence offsets were within 0.38 eV, but 19 missed by over 1 eV, and the worst by 3.9 eV. Sorted afterwards, those with a face that is said to be made neutral by a partly filled plane, or with a warning of a field, did no better than predicting no change, and those with a gap of over 6 eV were about 1.2 eV off. The work and the dipole are unchecked. About a fifth of the library was added after this comparison: most of its magnets, ordered alloys and semimetals, every crystal of over 24 atoms, and those with Pr, Nd or a noble gas.", "properties": {"valence offset": {"bar": "missed, with a mean error in a change of 0.92 eV, against a bar of 0.35 and 1.76 for predicting no change", "least_change_taken_as_resolved": "0.95 eV"}, "conduction offset": {"bar": "missed, with a mean error in a change of 0.70 eV, against a bar of 0.35 and 1.42 for predicting no change", "least_change_taken_as_resolved": "0.95 eV"}}}, "known_limit": "Our DFT code often warns that a k-mesh, which is shifted off Γ, lacks the crystal's symmetry. For 107 bulk crystals with that warning, the HSE06 gaps were within 0.1 eV of VASP's. Its effect on the slabs is untested.", "warnings": ["Nothing tests whether the two crystals would react, or whether this interface could be grown. Other faces, endings or oxygen contents can give very different values."], "caution": "Some of these results are doubtful; see the notes after them.", "substrate": {"formula": "MgO", "space_group": "Fm-3m", "lattice_lengths_A": [4.185, 4.185, 4.185], "face": "(100)", "cells_in_the_ending": 1, "outer_planes_before_relaxing": "MgO, MgO at 2.1 Å", "hse06_gap_eV": 6.69, "spin_orbit_coupling_included": false, "bare_ionisation_energy_eV": 6.3, "bare_electron_affinity_eV": -0.39}, "film": {"formula": "KO", "space_group": "Cmce", "lattice_lengths_A": [6.664, 6.911, 6.423], "face": "(010)", "cells_in_the_ending": 1, "outer_planes_before_relaxing": "K₂, O₂ at 0.5 Å, O₂ at 1.7 Å, K₂ at 2.2 Å", "hse06_gap_eV": 4.24, "spin_orbit_coupling_included": false, "bare_ionisation_energy_eV": 3.62, "bare_electron_affinity_eV": -0.61}, "fit": "1 cell of KO(010) on 5 of MgO(100), with [100] along [01-3], in 43.8 Å² and 138 atoms; the film is strained by +3.0% and −0.7% in the plane and −1.1% along its normal", "values": {"valence_offset_eV": 1.14, "conduction_offset_eV": -1.31, "work_of_separation_J_per_m2": 0.38, "shortest_distance_across_A": 2.3, "interface_dipole_eV": -1.53, "alignment": "straddling (type I), with the lower conduction edge in KO and the higher valence edge in KO"}, "standard_errors": {}, "definitions": {"valence_offset_eV": "The film's valence edge less the substrate's.", "conduction_offset_eV": "The film's conduction edge less the substrate's.", "work_of_separation_J_per_m2": "The energy to part the interface into two relaxed slabs, with the film still strained.", "shortest_distance_across_A": "The shortest distance between an atom of the substrate and one of the film.", "interface_dipole_eV": "How far joining raises the film's levels against the substrate's, from where a common vacuum level puts them."}, "search": ["the learned potential PET-MAD, with D3's dispersion, relaxed 32 placings, and has a work of separation of 0.48 J/m² for this one", "MgO ends, before relaxing and in one cell of its face, in MgO, MgO at 2.1 Å", "KO ends, before relaxing and in one cell of its face, in K₂, O₂ at 0.5 Å, O₂ at 1.7 Å, K₂ at 2.2 Å"], "other_endings": [], "bonding": "shortest distance across 2.30 Å (O–Mg, the film's atom first); contacts within 1.17 times their covalent radii and 0.7 Å of both atoms' shortest: O–Mg 2.3 per nm² at 2.30 Å, K–O 4.6 per nm² at 2.64–2.68 Å, K–Mg 2.3 per nm² at 3.23 Å", "structure": {"cell_A": [[2.959, 5.918, 0.0], [-5.918, 2.959, 0.0], [0.0, 0.0, 51.2]], "symbols": "Mg O Mg O Mg O Mg O Mg O Mg O Mg O Mg O Mg O Mg O Mg O Mg O Mg O Mg O Mg O Mg O Mg O Mg O Mg O Mg O Mg O Mg O Mg O Mg O Mg O Mg O Mg O Mg O Mg O Mg O Mg O Mg O Mg O Mg O Mg O Mg O Mg O Mg O Mg O Mg O Mg O Mg O Mg O Mg O Mg O K K O O O O K K K K O O O O K K K K O O O O K K K K O O O O K K K K O O O O K K K K O O O O K K", "substrate_atoms": 90, "positions_from_the_learned_potential_A": [[-2.96, 2.96, 6.66], [-1.48, 4.44, 6.64], [-1.48, 4.44, 8.75], [-2.96, 2.96, 8.77], [-0.0, 5.92, 10.84], [-1.48, 4.44, 10.86], [-1.48, 4.44, 12.94], [-2.96, 5.92, 12.94], [-2.96, 2.96, 15.04], [-1.48, 4.44, 15.04], [-1.48, 4.44, 17.13], [-0.0, 2.96, 17.13], [-2.95, 2.96, 19.23], [-1.48, 4.44, 19.21], [-1.45, 4.46, 21.34], [-2.95, 2.95, 21.3], [-2.98, 2.97, 23.34], [-1.5, 4.42, 23.49], [-2.96, 5.92, 6.66], [-1.48, 7.4, 6.64], [-1.48, 7.4, 8.75], [-2.96, 5.92, 8.77], [-2.96, 2.96, 10.84], [-1.48, 7.4, 10.86], [-1.48, 7.4, 12.94], [-2.96, 8.88, 12.94], [-2.96, 5.92, 15.04], [-1.48, 7.4, 15.04], [-1.48, 7.4, 17.13], [-0.0, 5.92, 17.13], [-2.95, 5.92, 19.23], [-1.48, 7.4, 19.21], [-1.46, 7.37, 21.34], [-2.95, 5.92, 21.3], [-2.98, 5.9, 23.37], [-1.49, 7.41, 23.51], [2.96, 5.92, 6.66], [-4.44, 4.44, 6.64], [-4.44, 4.44, 8.75], [2.96, 5.92, 8.77], [-2.96, 5.92, 10.84], [-4.44, 4.44, 10.86], [-4.44, 4.44, 12.94], [0.0, 2.96, 12.94], [0.0, 0.0, 15.04], [-4.44, 4.44, 15.04], [-4.44, 4.44, 17.13], [-2.96, 2.96, 17.13], [-2.96, 8.87, 19.23], [-4.44, 4.44, 19.21], [-4.44, 4.44, 21.28], [-2.96, 8.87, 21.3], [-0.0, 0.03, 23.37], [-4.44, 4.44, 23.31], [-0.0, 2.96, 6.66], [1.48, 4.44, 6.64], [1.48, 4.44, 8.75], [-0.0, 2.96, 8.77], [2.96, 5.92, 10.84], [1.48, 4.44, 10.86], [1.48, 4.44, 12.94], [0.0, 5.92, 12.94], [0.0, 2.96, 15.04], [1.48, 4.44, 15.04], [1.48, 4.44, 17.13], [-2.96, 5.92, 17.13], [-0.01, 2.96, 19.23], [1.48, 4.44, 19.21], [1.47, 4.46, 21.33], [-0.01, 2.97, 21.3], [0.03, 2.95, 23.36], [1.51, 4.42, 23.43], [-0.0, 5.92, 6.66], [-1.48, 1.48, 6.64], [-1.48, 1.48, 8.75], [-0.0, 5.92, 8.77], [-0.0, 2.96, 10.84], [-1.48, 1.48, 10.86], [-1.48, 1.48, 12.94], [-2.96, 2.96, 12.94], [0.0, 5.92, 15.04], [-1.48, 1.48, 15.04], [-1.48, 1.48, 17.13], [2.96, 5.92, 17.13], [0.0, 5.92, 19.23], [-1.48, 1.48, 19.21], [-1.5, 1.46, 21.33], [0.0, 5.92, 21.3], [0.05, 5.89, 23.8], [-1.46, 1.51, 23.46], [0.99, 3.55, 44.55], [-0.49, 0.59, 44.56], [-1.48, 2.94, 44.23], [-2.46, 7.12, 44.23], [-0.76, 2.57, 42.95], [-3.19, 7.49, 42.95], [-3.45, 2.07, 42.66], [-1.97, 5.03, 42.66], [-0.49, 0.59, 41.23], [0.99, 3.55, 41.23], [-0.14, 5.96, 40.86], [-3.8, 4.09, 40.86], [0.63, 5.56, 39.62], [-4.57, 4.49, 39.62], [-1.97, 5.03, 39.16], [-3.45, 2.07, 39.15], [0.99, 3.55, 37.91], [-0.49, 0.59, 37.91], [-1.61, 3.01, 37.45], [-2.33, 7.04, 37.45], [-0.85, 2.6, 36.21], [-3.1, 7.45, 36.21], [-3.45, 2.07, 35.74], [-1.97, 5.03, 35.74], [-0.49, 0.59, 34.49], [0.99, 3.55, 34.5], [-0.14, 5.97, 34.03], [-3.81, 4.09, 34.03], [0.63, 5.56, 32.79], [-4.57, 4.49, 32.79], [-1.97, 5.03, 32.33], [-3.45, 2.07, 32.32], [0.99, 3.55, 31.08], [-0.49, 0.59, 31.08], [-1.61, 3.01, 30.61], [-2.33, 7.04, 30.61], [-0.86, 2.62, 29.35], [-3.08, 7.43, 29.35], [-3.41, 1.96, 29.09], [-2.01, 5.01, 29.06], [-0.65, 0.67, 27.61], [1.14, 3.46, 27.6], [-0.28, 5.78, 27.28], [-3.92, 3.89, 27.53], [0.38, 5.68, 25.93], [-4.28, 4.3, 26.12], [-1.71, 3.92, 26.15], [-1.6, 7.63, 26.16]], "relaxed_positions_A": [[-2.96, 2.96, 6.66], [-1.48, 4.44, 6.64], [-1.48, 4.44, 8.75], [-2.96, 2.96, 8.77], [-0.0, 5.92, 10.84], [-1.48, 4.44, 10.86], [-1.48, 4.44, 12.94], [-2.96, 5.92, 12.94], [-2.96, 2.96, 15.04], [-1.48, 4.44, 15.04], [-1.48, 4.44, 17.13], [0.0, 2.96, 17.13], [-2.96, 2.96, 19.23], [-1.48, 4.44, 19.23], [-1.46, 4.46, 21.34], [-2.96, 2.95, 21.32], [-2.98, 2.97, 23.34], [-1.5, 4.43, 23.51], [-2.96, 5.92, 6.66], [-1.48, 7.4, 6.64], [-1.48, 7.4, 8.75], [-2.96, 5.92, 8.77], [-2.96, 2.96, 10.84], [-1.48, 7.4, 10.86], [-1.48, 7.4, 12.94], [-2.96, 8.88, 12.94], [-2.96, 5.92, 15.04], [-1.48, 7.4, 15.04], [-1.48, 7.4, 17.13], [0.0, 5.92, 17.13], [-2.96, 5.92, 19.23], [-1.48, 7.4, 19.23], [-1.47, 7.38, 21.35], [-2.95, 5.92, 21.32], [-2.99, 5.9, 23.38], [-1.49, 7.4, 23.53], [2.96, 5.92, 6.66], [-4.44, 4.44, 6.64], [-4.44, 4.44, 8.75], [2.96, 5.92, 8.77], [-2.96, 5.92, 10.84], [-4.44, 4.44, 10.86], [-4.44, 4.44, 12.94], [0.0, 2.96, 12.94], [0.0, 0.0, 15.04], [-4.44, 4.44, 15.04], [-4.44, 4.44, 17.13], [-2.96, 2.96, 17.13], [-2.96, 8.87, 19.23], [-4.44, 4.44, 19.23], [-4.44, 4.44, 21.3], [-2.96, 8.87, 21.33], [-0.01, 0.03, 23.39], [-4.44, 4.44, 23.35], [-0.0, 2.96, 6.66], [1.48, 4.44, 6.64], [1.48, 4.44, 8.75], [-0.0, 2.96, 8.77], [2.96, 5.92, 10.84], [1.48, 4.44, 10.86], [1.48, 4.44, 12.94], [0.0, 5.92, 12.94], [0.0, 2.96, 15.04], [1.48, 4.44, 15.04], [1.48, 4.44, 17.13], [-2.96, 5.92, 17.13], [-0.0, 2.96, 19.23], [1.48, 4.44, 19.23], [1.47, 4.46, 21.34], [-0.01, 2.97, 21.32], [0.03, 2.95, 23.38], [1.5, 4.43, 23.46], [-0.0, 5.92, 6.66], [-1.48, 1.48, 6.64], [-1.48, 1.48, 8.75], [-0.0, 5.92, 8.77], [-0.0, 2.96, 10.84], [-1.48, 1.48, 10.86], [-1.48, 1.48, 12.94], [-2.96, 2.96, 12.94], [0.0, 5.92, 15.04], [-1.48, 1.48, 15.04], [-1.48, 1.48, 17.13], [2.96, 5.92, 17.13], [-0.0, 5.92, 19.23], [-1.48, 1.48, 19.23], [-1.5, 1.47, 21.34], [-0.0, 5.92, 21.34], [0.05, 5.89, 23.74], [-1.47, 1.51, 23.49], [0.98, 3.52, 44.63], [-0.51, 0.56, 44.64], [-1.5, 2.91, 44.31], [-2.47, 7.1, 44.31], [-0.77, 2.54, 43.03], [-3.2, 7.46, 43.03], [-3.46, 2.05, 42.74], [-1.98, 5.0, 42.74], [-0.5, 0.56, 41.31], [0.98, 3.52, 41.32], [-0.15, 5.93, 40.94], [-3.82, 4.07, 40.94], [0.62, 5.53, 39.71], [-4.59, 4.47, 39.71], [-1.98, 5.0, 39.24], [-3.47, 2.04, 39.24], [0.97, 3.52, 37.99], [-0.51, 0.56, 38.0], [-1.63, 2.99, 37.53], [-2.34, 7.02, 37.53], [-0.86, 2.57, 36.29], [-3.11, 7.43, 36.29], [-3.46, 2.04, 35.82], [-1.99, 5.0, 35.82], [-0.51, 0.56, 34.58], [0.97, 3.52, 34.58], [-0.15, 5.95, 34.11], [-3.82, 4.06, 34.11], [0.62, 5.53, 32.87], [-4.59, 4.47, 32.87], [-1.98, 5.0, 32.41], [-3.47, 2.04, 32.41], [0.97, 3.52, 31.16], [-0.51, 0.56, 31.16], [-1.63, 2.99, 30.7], [-2.34, 7.02, 30.7], [-0.87, 2.59, 29.46], [-3.11, 7.4, 29.45], [-3.43, 1.94, 29.14], [-2.02, 4.98, 29.11], [-0.65, 0.67, 27.63], [1.14, 3.47, 27.64], [-0.29, 5.76, 27.36], [-3.91, 3.87, 27.6], [0.37, 5.64, 26.0], [-4.3, 4.3, 26.21], [-1.72, 3.96, 26.14], [-1.54, 7.62, 26.16]], "largest_force_eV_per_A": 0.04}, "notes_on_the_results": {"warnings": ["The interface has rearranged, moving an atom of K in KO by 1.2 Å. The work includes that, and another search could end elsewhere."]}, "run_times": ["structure search with the learned potential PET-MAD and D3 (138 atoms): 299 s on 16 vCPUs (Intel Xeon).", "r²SCAN+rVV10 potentials and edges of a bulk crystal in our DFT code, 2 runs (2 to 8 atoms): 4 to 6 s each on 16 vCPUs (AMD EPYC, Intel Xeon).", "HSE06 band edges of a bulk crystal in our DFT code, 2 runs (2 to 8 atoms): 4 to 7 s each on 16 vCPUs (AMD EPYC).", "r²SCAN+rVV10 relaxation of a slab in our DFT code, 3 runs (48 to 138 atoms): 76 to 1,085 s each on 16 vCPUs (AMD EPYC, Intel Xeon).", "r²SCAN+rVV10 single point of a slab in our DFT code, 3 runs (48 to 138 atoms): 39 to 108 s each on 16 vCPUs (AMD EPYC)."]}